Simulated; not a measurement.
{"series": "Wet etching by ClO⁻, as an oxidant, with 3 further water molecules: Si–H, with H or F on the centre", "what_changes": "the number of F groups on the centre", "about": "These values are gathered from the members' own records, and the series may have further members that aren't given here. A pair of members is compared in the methods that have both. The methods disagree on it if two put it in opposite orders, each by more than any stated margin, and it's otherwise too close to tell if one is within that margin. Signs are counted likewise. A percentage is null where the mean size is within the margin. Agreement between methods doesn't show that they're right.", "quantities": [{"quantity": "the free-energy barrier at 25 °C, in kJ/mol, as the largest rise from the separate reactants, their complex or an intermediate", "methods_and_checks": ["Each cluster is a free molecule, whose name gives the bond that breaks after a dash, or as atoms 1 and 2 of its SMILES, and one step's rate isn't a film's etch rate. The functionals' values are def2-TZVPD single points by PySCF 2.15.1, in SMD water unless another continuum is named, on B3LYP-D4's structures, which a learned potential proposed, and with B3LYP-D4's vibrations. Any CCSD(T) is Psi4 1.11's DLPNO, with MP2's correction to the basis limit and ωB97M-V's solvation. The separate reactants are the cluster alone, and the etchant with its waters, each at 1 mol/L but for water, which is pure. Every method's barrier is along the path whose top is the lowest found by ωB97M-V, though it may start from a minimum beside that path, and every method's highest free energy is on that same path, which needn't be the lowest by the other methods. These calculations missed their check against measurements. ωB97M-V's barriers are 13 kJ/mol (17%) off on average for molecules in water, and order 49 of 53 clearly different pairs rightly, but its differences are about as far off as the measured ones are large. Against films' etch rates it's 27 kJ/mol (30%) off for Si, Ge and their compounds, and 44 (54%) too low for metals' oxides. It orders only 24 of 35 clear pairs of films rightly, and wrongly makes nitride faster than silica in dilute HF, and Ge slower than Si in H₂O₂.", "The products' complex is the lowest oxidised form that was found, which may lie further steps beyond the last saddle.", "The search sought only the transfer of the oxidant's O, and not of its Cl, which may be much faster."], "members": [{"member": "SiH₃–H", "note": "Oxidation in several steps.", "ωB97M-V": 93.8, "PBE0-D3(BJ)": 75.2, "LC-ωPBE-D3(BJ)": 119.0, "CCSD(T)": 89.4, "ωB97M-V in C-PCM": 90.4}, {"member": "SiF₃–H", "note": "Oxidation in several steps.", "ωB97M-V": 67.5, "r²SCAN-D4": 28.3, "LC-ωPBE-D3(BJ)": 90.9, "ωB97M-V in C-PCM": 67.4}]}, {"quantity": "the path's highest free energy above the separate reactants at 25 °C, in kJ/mol", "methods_and_checks": ["Each cluster is a free molecule, whose name gives the bond that breaks after a dash, or as atoms 1 and 2 of its SMILES, and one step's rate isn't a film's etch rate. The functionals' values are def2-TZVPD single points by PySCF 2.15.1, in SMD water unless another continuum is named, on B3LYP-D4's structures, which a learned potential proposed, and with B3LYP-D4's vibrations. Any CCSD(T) is Psi4 1.11's DLPNO, with MP2's correction to the basis limit and ωB97M-V's solvation. The separate reactants are the cluster alone, and the etchant with its waters, each at 1 mol/L but for water, which is pure. Every method's barrier is along the path whose top is the lowest found by ωB97M-V, though it may start from a minimum beside that path, and every method's highest free energy is on that same path, which needn't be the lowest by the other methods. These calculations missed their check against measurements. ωB97M-V's barriers are 13 kJ/mol (17%) off on average for molecules in water, and order 49 of 53 clearly different pairs rightly, but its differences are about as far off as the measured ones are large. Against films' etch rates it's 27 kJ/mol (30%) off for Si, Ge and their compounds, and 44 (54%) too low for metals' oxides. It orders only 24 of 35 clear pairs of films rightly, and wrongly makes nitride faster than silica in dilute HF, and Ge slower than Si in H₂O₂.", "The products' complex is the lowest oxidised form that was found, which may lie further steps beyond the last saddle.", "The search sought only the transfer of the oxidant's O, and not of its Cl, which may be much faster."], "members": [{"member": "SiH₃–H", "ωB97M-V": 93.8, "PBE0-D3(BJ)": 75.2, "LC-ωPBE-D3(BJ)": 119.0, "CCSD(T)": 89.4, "ωB97M-V in C-PCM": 90.4}, {"member": "SiF₃–H", "ωB97M-V": 38.0, "PBE0-D3(BJ)": 31.9, "r²SCAN-D4": 28.3, "LC-ωPBE-D3(BJ)": 62.0, "ωB97M-V in C-PCM": 32.3}]}]}